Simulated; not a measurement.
{"formula": "Rh6Pt", "space_group": "C2/m", "property": "Bader charges", "method": {"name": "r²SCAN, with Bader's analysis of the density", "program": "our DFT code", "known_error": "In our tests on over 100 crystals, our DFT code's and VASP's mean charges of an element differed by 0.01 e in the median, and by about 0.3 e at most, in perchlorates, where our DFT code's match a calculation with all the electrons."}, "notes": ["A Bader charge is not an oxidation state: in a salt it's usually smaller, and in an alloy it also counts how the atoms share the space.", "Our own script averages the atoms' charges, and gives any maximum of the density on a bond between two like atoms of a non-metal or metalloid to those atoms.", "Electrons between the atoms, as in an electride, count as an atom's unless the density has a maximum there.", "The values leave out spin–orbit coupling."], "structure": {"cell": {"a": 8.545, "b": 3.818, "c": 6.043, "beta": 98.12}, "sites": [["Rh", "4i", 0.1429, 0, 0.4315], ["Rh", "4i", 0.2851, 0, 0.8532], ["Rh", "4i", 0.427, 0, 0.288], ["Pt", "2a", 0, 0, 0]], "relaxed_in": "r²SCAN", "starting_structure": "a guess, made by putting other elements into another crystal's structure, and relaxing or resizing it with learned potentials"}, "values": {"mean_charges_e": {"Rh": 0.05, "Pt": -0.32}, "mean_basin_volumes_Å3": {"Rh": 13.6, "Pt": 15.7}}, "ground_state": {"method": "r²SCAN", "program": "our DFT code", "energy_above_hull_meV_per_atom": 0, "magnetic_order": "none"}, "run_times": {"this_property": ["Our DFT code, r²SCAN single point with Bader charges (7 atoms, 960 k-points): 11 s on 16 vCPUs (AMD EPYC)."]}}